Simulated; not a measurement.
{"material": "I4/mcm CuAl₂(110) on I4/mmm CaO₂(001)", "family": "metals on semiconductors and insulators", "design": {"substrate": "CaO2", "film": "CuAl2", "fit": 1}, "method": "One abrupt interface between two stoichiometric slabs in vacuum, at 0 K, with the film strained to the substrate. Indices are on the axes of each space group's standard setting. Each crystal was relaxed beforehand in r²SCAN+rVV10 in VASP. The learned potential PET-MAD ranked its faces and endings, and with D3 chose the arrangement, and but for magnetic metals and some other magnets set the film's thinning and inner displacements and each slab's far face, which DFT holds as they are. r²SCAN+rVV10 in our DFT code (PAW, 480 eV, dipole correction) relaxed up to 6 Å on each side of the interface, and the same atoms of each slab alone, for up to three pairs of endings. The values are those of the pair with the highest work of separation less the cost of its two cuts, which is the potential's less what the bare slabs gain in DFT. Band edges are those of the unstrained bulk crystals in HSE06, plus any spin–orbit shift from r²SCAN in VASP, lined up by the atoms' potentials in each slab's middle, and followed to the interface along any field there.", "check_against_measurements": {"summary": "The barriers were compared with published measurements on 249 pairs, whatever face was measured and with a pair's two barriers related by its measured gap, and were 0.45 eV off for electrons and 0.53 for holes (root mean square), with the largest misses on wide gaps. Their differences between two substrates under one metal beat predicting none, though for electrons only narrowly without the gaps of over 5 eV, but those between two metals on one substrate didn't: they were 0.44 eV off against 0.38, though 70% of those measured at 0.2 eV or more had the right sign. The works were compared with those of 62 pairs, mostly from liquid drops on ceramics or glass and then raised by 28% (the median by which the solid metals' calculated surface energies exceed their liquids' measured surface tensions), and were 0.76 J/m² too high on average, most of all on nitrides, SiC and diamond, and their differences were worse than predicting none (1.04 against 0.54 J/m²). The dipole is unchecked. Where two metals' barriers were calculated to differ by 0.65 eV or more, the measured difference was typically a third of that, so a ranking of metals is the calculation's, and may not hold in real contacts. The 25 electron barriers that were calculated at 0.6 eV or less, with 1.5 eV or more for holes, were 0.5 eV too low on average. About a fifth of the library was added after this comparison: most of its magnets, ordered alloys and semimetals, every crystal of over 24 atoms, and those with Pr, Nd or a noble gas. Eleven electron barriers with those metals, seven of them Cr's, were then 0.77 eV off, or 0.43 without Cr on BN, which was 2.2 eV too low. Three more were stopped unfinished.", "properties": {"electron barrier": {"bar": "missed, with an error in a change of substrate of 0.63 eV, against a bar of 0.40 and 1.31 for predicting no change", "least_change_taken_as_resolved": "0.65 eV"}, "hole barrier": {"bar": "missed, with an error in a change of substrate of 0.80 eV, against a bar of 0.40 and 1.71 for predicting no change", "least_change_taken_as_resolved": "0.8 eV"}}, "failed": {"a barrier's change between two metals on one substrate": "an error of 0.44 eV, against a bar of 0.40 and 0.38 for predicting no change", "work of separation": "an error in a change of 1.04 J/m², against a bar of 0.45 and 0.54 for predicting no change"}}, "known_limit": "Against measurements of liquid metals on crystals with a gap, this method's works of separation did worse than predicting no change. They are those of ideal, clean faces, and can be many times the measured ones, above all on diamond, SiC and nitrides. Our DFT code often warns that a k-mesh, which is shifted off Γ, lacks the crystal's symmetry. For 107 bulk crystals with that warning, the HSE06 gaps were within 0.1 eV of VASP's. Its effect on the slabs is untested.", "warnings": ["Nothing tests how far the two crystals would react in time, or whether this interface could be grown. Other faces, endings or oxygen contents can give very different values."], "caution": "Some of these results are doubtful; see the notes after them.", "substrate": {"formula": "CaO2", "space_group": "I4/mmm", "lattice_lengths_A": [3.273, 3.273, 6.634], "face": "(001)", "cells_in_the_ending": 1, "outer_planes_before_relaxing": "O, Ca at 0.8 Å, O at 1.5 Å", "on_the_relaxed_bare_face": "each element's outermost atom lies at a depth of 0.0 Å for O and 0.8 Å for Ca", "hse06_gap_eV": 5.11, "r2scan_rvv10_gap_without_spin_orbit_coupling_eV": 3.51, "spin_orbit_coupling_included": false, "bare_ionisation_energy_eV": 6.45, "bare_electron_affinity_eV": 1.34}, "film": {"formula": "CuAl2", "space_group": "I4/mcm", "lattice_lengths_A": [5.99, 5.99, 4.791], "face": "(110)", "cells_in_the_ending": 1, "outer_planes_before_relaxing": "Al₂, Al at 1.3 Å, Cu₂ at 2.1 Å, Al at 2.9 Å", "on_the_relaxed_bare_face": "each element's outermost atom lies at a depth of 0.0 Å for Al and 2.2 Å for Cu", "note": "The lattice lengths are the unstrained crystal's, and the bare levels the strained film's.", "bare_work_function_eV": 4.5}, "fit": "5 cells of CuAl₂(110) on 9 of CaO₂(001), with [001] along [110], in 96.4 Å² and 252 atoms; the film is strained by −1.6% and −3.4% in the plane and +1.9% along its normal", "values": {"electron_barrier_eV": 2.53, "hole_barrier_eV": 2.58, "work_of_separation_J_per_m2": 7.71, "shortest_distance_across_A": 1.69, "interface_dipole_eV": 0.64}, "standard_errors": {}, "definitions": {"electron_barrier_eV": "The substrate's conduction edge less the Fermi level.", "hole_barrier_eV": "The Fermi level less the substrate's valence edge.", "work_of_separation_J_per_m2": "The energy to part the interface into two relaxed slabs, with the film still strained.", "shortest_distance_across_A": "The shortest distance between an atom of the substrate and one of the film.", "interface_dipole_eV": "How far joining raises the film's levels against the substrate's, from where a common vacuum level puts them."}, "search": ["the learned potential PET-MAD, with D3's dispersion, relaxed 32 placings of 2 pairs of endings, and has a work of separation of 7.86 J/m² for this one", "CaO₂ ends, before relaxing and in one cell of its face, in O, Ca at 0.8 Å, O at 1.5 Å", "CuAl₂ ends, before relaxing and in one cell of its face, in Al₂, Al at 1.3 Å, Cu₂ at 2.1 Å, Al at 2.9 Å"], "other_endings": [], "bonding": "shortest distance across 1.69 Å (Al–O, the film's atom first); contacts within 1.17 times their covalent radii and 0.7 Å of both atoms' shortest: Al–O 27.0 per nm² at 1.69–1.91 Å", "structure": {"cell_A": [[3.273, 3.273, 0.0], [-16.366, 13.092, 0.0], [0.0, 0.0, 44.8]], "symbols": "O Ca O O Ca O O Ca O O Ca O O Ca O O Ca O O Ca O O Ca O O Ca O O Ca O O Ca O O Ca O O Ca O O Ca O O Ca O O Ca O O Ca O O Ca O O Ca O O Ca O O Ca O O Ca O O Ca O O Ca O O Ca O O Ca O O Ca O O Ca O O Ca O O Ca O O Ca O O Ca O O Ca O O Ca O O Ca O O Ca O O Ca O O Ca O O Ca O O Ca O O Ca O O Ca O O Ca O O Ca O O Ca O O Ca O O Ca O O Ca O O Ca O O Ca O O Ca O O Ca O O Ca O O Ca O Al Cu Cu Al Al Al Al Cu Cu Al Al Al Al Cu Cu Al Al Al Al Cu Cu Al Al Al Al Cu Cu Al Al Al Al Cu Cu Al Al Al Al Cu Cu Al Al Al Al Cu Cu Al Al Al Al Cu Cu Al Al Al Al Cu Cu Al Al Al Al Cu Cu Al Al Al Al Cu Cu Al Al Al Al Cu Cu Al Al Al Al Cu Cu Al Al Al Al Cu Cu Al Al Al", "substrate_atoms": 162, "positions_from_the_learned_potential_A": [[-13.1, 13.08, 6.54], [-11.46, 14.72, 7.36], [-13.09, 13.09, 8.05], [-11.47, 14.73, 9.9], [-13.1, 13.09, 10.66], [-11.46, 14.73, 11.4], [-13.09, 13.09, 13.21], [-11.46, 14.73, 13.96], [-13.09, 13.09, 14.71], [-11.46, 14.73, 16.53], [-13.09, 13.09, 17.28], [-11.46, 14.73, 18.03], [-13.09, 13.09, 19.84], [-11.46, 14.72, 20.29], [-13.01, 12.99, 21.31], [-11.39, 14.67, 23.94], [-13.09, 13.15, 23.52], [-10.65, 13.48, 26.4], [-9.82, 9.81, 6.54], [-8.19, 11.45, 7.36], [-9.82, 9.81, 8.05], [-8.2, 11.46, 9.9], [-9.83, 9.82, 10.66], [-8.18, 11.46, 11.4], [-9.82, 9.82, 13.21], [-8.18, 11.46, 13.96], [-9.82, 9.82, 14.71], [-8.18, 11.46, 16.53], [-9.82, 9.82, 17.28], [-8.18, 11.46, 18.03], [-9.82, 9.82, 19.84], [-8.2, 11.46, 20.26], [-9.81, 9.76, 21.35], [-8.2, 11.36, 24.5], [-9.83, 9.76, 23.78], [-6.84, 9.45, 26.18], [-9.82, 13.08, 6.54], [-11.46, 11.45, 7.36], [-9.82, 13.09, 8.05], [-11.47, 11.46, 9.9], [-9.83, 13.09, 10.66], [-11.46, 11.46, 11.4], [-9.82, 13.09, 13.21], [-11.46, 11.46, 13.96], [-9.82, 13.09, 14.71], [-11.46, 11.46, 16.53], [-9.82, 13.09, 17.28], [-11.46, 11.46, 18.03], [-9.82, 13.09, 19.84], [-11.43, 11.4, 20.86], [-9.73, 12.97, 21.34], [-11.37, 11.34, 23.36], [-9.82, 13.04, 23.71], [-9.49, 8.87, 26.29], [-6.55, 6.54, 6.54], [-4.91, 8.18, 7.36], [-6.55, 6.54, 8.05], [-4.92, 8.19, 9.9], [-6.56, 6.55, 10.66], [-4.91, 8.18, 11.4], [-6.55, 6.55, 13.21], [-4.91, 8.18, 13.96], [-6.55, 6.55, 14.71], [-4.91, 8.18, 16.53], [-6.55, 6.55, 17.28], [-4.91, 8.18, 18.03], [-6.55, 6.55, 19.84], [-4.9, 8.17, 20.26], [-6.62, 6.6, 21.33], [-5.07, 8.35, 24.15], [-6.55, 6.58, 23.57], [-4.7, 7.4, 26.77], [-6.55, 9.81, 6.54], [-8.19, 8.18, 7.36], [-6.55, 9.81, 8.05], [-8.2, 8.19, 9.9], [-6.56, 9.82, 10.66], [-8.18, 8.18, 11.4], [-6.55, 9.82, 13.21], [-8.18, 8.18, 13.96], [-6.55, 9.82, 14.71], [-8.18, 8.18, 16.53], [-6.55, 9.82, 17.28], [-8.18, 8.18, 18.03], [-6.55, 9.82, 19.84], [-8.22, 8.18, 20.77], [-6.63, 9.85, 21.31], [-8.27, 8.19, 23.27], [-6.66, 9.84, 23.45], [-7.37, 6.86, 26.13], [-3.28, 3.26, 6.54], [-1.64, 4.9, 7.36], [-3.27, 3.27, 8.05], [-1.65, 4.91, 9.9], [-3.28, 3.27, 10.66], [-1.64, 4.91, 11.4], [-3.27, 3.27, 13.21], [-1.64, 4.91, 13.96], [-3.27, 3.27, 14.71], [-1.64, 4.91, 16.53], [-3.27, 3.27, 17.28], [-1.64, 4.91, 18.03], [-3.27, 3.27, 19.84], [-1.65, 4.88, 20.73], [-3.35, 3.27, 21.32], [-1.68, 4.86, 23.25], [-3.28, 3.21, 23.61], [1.01, 3.39, 25.89], [-3.28, 6.54, 6.54], [-4.91, 4.9, 7.36], [-3.27, 6.54, 8.05], [-4.92, 4.91, 9.9], [-3.28, 6.55, 10.66], [-4.91, 4.91, 11.4], [-3.27, 6.55, 13.21], [-4.91, 4.91, 13.96], [-3.27, 6.55, 14.71], [-4.91, 4.91, 16.53], [-3.27, 6.55, 17.28], [-4.91, 4.91, 18.03], [-3.27, 6.55, 19.84], [-4.92, 4.92, 20.84], [-3.44, 6.7, 21.34], [-4.97, 5.01, 23.38], [-3.13, 6.45, 23.74], [-1.65, 6.32, 25.72], [-13.1, 16.36, 6.54], [-14.73, 14.72, 7.36], [-13.09, 16.36, 8.05], [1.62, 1.64, 9.9], [3.26, 3.27, 10.66], [1.64, 1.64, 11.4], [0.0, 0.0, 13.21], [1.64, 1.64, 13.96], [0.0, 0.0, 14.71], [1.64, 1.64, 16.53], [0.0, 0.0, 17.28], [1.64, 1.64, 18.03], [0.0, 0.0, 19.84], [-14.73, 14.7, 20.84], [-12.95, 16.19, 21.32], [-14.71, 14.68, 23.24], [3.17, 3.35, 23.64], [-13.16, 12.79, 25.8], [-0.0, 3.26, 6.54], [-1.64, 1.63, 7.36], [-0.0, 3.27, 8.05], [-1.65, 1.64, 9.9], [-0.01, 3.27, 10.66], [-1.64, 1.64, 11.4], [0.0, 3.27, 13.21], [-1.64, 1.64, 13.96], [0.0, 3.27, 14.71], [-1.64, 1.64, 16.53], [0.0, 3.27, 17.28], [-1.64, 1.64, 18.03], [0.0, 3.27, 19.84], [-1.64, 1.63, 20.69], [0.01, 3.24, 21.32], [-1.63, 1.67, 23.32], [0.03, 3.28, 23.6], [-12.65, 15.98, 26.05], [-11.22, 11.48, 38.26], [-10.56, 9.19, 37.73], [-8.93, 10.82, 37.73], [-9.58, 13.11, 36.96], [-10.27, 10.53, 35.6], [-12.16, 12.42, 35.6], [-9.58, 13.12, 34.26], [-8.92, 10.83, 33.46], [-10.56, 9.19, 33.46], [-11.22, 11.48, 32.65], [-8.46, 12.2, 31.21], [-10.43, 14.02, 31.36], [-10.84, 11.6, 29.88], [-10.11, 9.33, 29.37], [-8.62, 11.22, 28.57], [-9.54, 13.33, 27.87], [-10.26, 10.32, 27.19], [-12.01, 12.46, 27.02], [-0.75, 4.28, 38.26], [-0.09, 1.98, 37.73], [1.55, 3.62, 37.73], [-2.38, 2.64, 36.96], [0.2, 3.33, 35.6], [-1.69, 5.22, 35.6], [-2.38, 2.64, 34.26], [1.55, 3.63, 33.46], [-0.09, 1.99, 33.46], [-0.74, 4.28, 32.65], [-1.5, 1.63, 31.27], [-3.39, 3.53, 31.29], [-0.91, 4.12, 29.97], [-0.2, 1.78, 28.99], [1.41, 3.47, 29.18], [-2.57, 2.51, 28.35], [-0.2, 3.29, 27.13], [-2.02, 5.05, 26.89], [-15.8, 12.79, 38.26], [-11.87, 13.77, 37.73], [-13.51, 12.13, 37.73], [-14.16, 14.42, 36.96], [-11.58, 15.12, 35.6], [-0.38, 0.64, 35.6], [-14.16, 14.43, 34.26], [-13.51, 12.14, 33.46], [-11.87, 13.77, 33.46], [-15.8, 12.79, 32.65], [-13.17, 13.48, 31.33], [1.2, 2.2, 31.31], [-15.78, 12.72, 30.01], [-11.76, 13.8, 29.23], [-13.29, 12.06, 29.23], [-14.12, 14.29, 28.71], [-14.55, 11.75, 25.65], [2.43, 3.55, 26.91], [-6.64, 10.17, 38.26], [-5.98, 7.88, 37.73], [-7.62, 6.24, 37.73], [-8.27, 8.53, 36.96], [-5.69, 9.22, 35.6], [-7.58, 11.12, 35.6], [-8.27, 8.54, 34.26], [-7.62, 6.24, 33.46], [-5.98, 7.88, 33.46], [-6.63, 10.17, 32.65], [-7.34, 7.58, 31.36], [-9.09, 9.51, 31.47], [-6.8, 10.18, 29.89], [-6.12, 7.97, 29.22], [-7.75, 6.37, 29.19], [-7.94, 8.34, 27.16], [-5.21, 8.78, 25.82], [-7.67, 11.08, 26.18], [-5.33, 5.58, 38.26], [-1.4, 6.57, 37.73], [-3.04, 4.93, 37.73], [-3.69, 7.22, 36.96], [-4.38, 4.64, 35.6], [-6.27, 6.53, 35.6], [-3.69, 7.23, 34.26], [-3.03, 4.94, 33.46], [-1.4, 6.57, 33.46], [-5.32, 5.59, 32.65], [-2.82, 6.25, 31.32], [-4.66, 8.19, 31.28], [-5.41, 5.64, 29.98], [-1.54, 6.47, 29.18], [-3.21, 4.88, 29.11], [-3.76, 7.31, 28.39], [-4.55, 4.32, 26.88], [-6.05, 6.31, 27.28]], "relaxed_positions_A": [[-13.1, 13.08, 6.54], [-11.46, 14.72, 7.36], [-13.09, 13.09, 8.05], [-11.47, 14.73, 9.9], [-13.1, 13.09, 10.66], [-11.46, 14.73, 11.4], [-13.09, 13.09, 13.21], [-11.46, 14.73, 13.96], [-13.09, 13.09, 14.71], [-11.46, 14.73, 16.53], [-13.09, 13.09, 17.28], [-11.46, 14.73, 18.03], [-13.09, 13.09, 19.84], [-11.46, 14.73, 20.3], [-13.02, 13.0, 21.31], [-11.37, 14.69, 23.92], [-13.08, 13.17, 23.52], [-10.64, 13.51, 26.38], [-9.82, 9.81, 6.54], [-8.19, 11.45, 7.36], [-9.82, 9.81, 8.05], [-8.2, 11.46, 9.9], [-9.83, 9.82, 10.66], [-8.18, 11.46, 11.4], [-9.82, 9.82, 13.21], [-8.18, 11.46, 13.96], [-9.82, 9.82, 14.71], [-8.18, 11.46, 16.53], [-9.82, 9.82, 17.28], [-8.18, 11.46, 18.03], [-9.82, 9.82, 19.84], [-8.2, 11.46, 20.26], [-9.82, 9.76, 21.34], [-8.18, 11.35, 24.48], [-9.82, 9.75, 23.82], [-6.83, 9.45, 26.11], [-9.82, 13.08, 6.54], [-11.46, 11.45, 7.36], [-9.82, 13.09, 8.05], [-11.47, 11.46, 9.9], [-9.83, 13.09, 10.66], [-11.46, 11.46, 11.4], [-9.82, 13.09, 13.21], [-11.46, 11.46, 13.96], [-9.82, 13.09, 14.71], [-11.46, 11.46, 16.53], [-9.82, 13.09, 17.28], [-11.46, 11.46, 18.03], [-9.82, 13.09, 19.84], [-11.43, 11.4, 20.92], [-9.73, 12.97, 21.34], [-11.36, 11.34, 23.33], [-9.81, 13.05, 23.79], [-9.48, 8.86, 26.24], [-6.55, 6.54, 6.54], [-4.91, 8.18, 7.36], [-6.55, 6.54, 8.05], [-4.92, 8.19, 9.9], [-6.56, 6.55, 10.66], [-4.91, 8.18, 11.4], [-6.55, 6.55, 13.21], [-4.91, 8.18, 13.96], [-6.55, 6.55, 14.71], [-4.91, 8.18, 16.53], [-6.55, 6.55, 17.28], [-4.91, 8.18, 18.03], [-6.55, 6.55, 19.84], [-4.89, 8.16, 20.27], [-6.62, 6.6, 21.32], [-5.04, 8.35, 24.12], [-6.54, 6.57, 23.6], [-4.72, 7.39, 26.73], [-6.55, 9.81, 6.54], [-8.19, 8.18, 7.36], [-6.55, 9.81, 8.05], [-8.2, 8.19, 9.9], [-6.56, 9.82, 10.66], [-8.18, 8.18, 11.4], [-6.55, 9.82, 13.21], [-8.18, 8.18, 13.96], [-6.55, 9.82, 14.71], [-8.18, 8.18, 16.53], [-6.55, 9.82, 17.28], [-8.18, 8.18, 18.03], [-6.55, 9.82, 19.84], [-8.22, 8.18, 20.81], [-6.64, 9.86, 21.3], [-8.27, 8.19, 23.22], [-6.65, 9.83, 23.47], [-7.38, 6.86, 26.12], [-3.28, 3.26, 6.54], [-1.64, 4.9, 7.36], [-3.27, 3.27, 8.05], [-1.65, 4.91, 9.9], [-3.28, 3.27, 10.66], [-1.64, 4.91, 11.4], [-3.27, 3.27, 13.21], [-1.64, 4.91, 13.96], [-3.27, 3.27, 14.71], [-1.64, 4.91, 16.53], [-3.27, 3.27, 17.28], [-1.64, 4.91, 18.03], [-3.27, 3.27, 19.84], [-1.65, 4.88, 20.76], [-3.35, 3.27, 21.32], [-1.67, 4.86, 23.21], [-3.29, 3.21, 23.62], [1.06, 3.38, 25.87], [-3.28, 6.54, 6.54], [-4.91, 4.9, 7.36], [-3.27, 6.54, 8.05], [-4.92, 4.91, 9.9], [-3.28, 6.55, 10.66], [-4.91, 4.91, 11.4], [-3.27, 6.55, 13.21], [-4.91, 4.91, 13.96], [-3.27, 6.55, 14.71], [-4.91, 4.91, 16.53], [-3.27, 6.55, 17.28], [-4.91, 4.91, 18.03], [-3.27, 6.55, 19.84], [-4.92, 4.91, 20.87], [-3.45, 6.71, 21.33], [-4.97, 5.01, 23.33], [-3.13, 6.45, 23.76], [-1.7, 6.33, 25.69], [-13.1, 16.36, 6.54], [-14.73, 14.72, 7.36], [-13.09, 16.36, 8.05], [1.62, 1.64, 9.9], [3.26, 3.27, 10.66], [1.64, 1.64, 11.4], [0.0, 0.0, 13.21], [1.64, 1.64, 13.96], [0.0, 0.0, 14.71], [1.64, 1.64, 16.53], [0.0, 0.0, 17.28], [1.64, 1.64, 18.03], [0.0, 0.0, 19.84], [-14.74, 14.71, 20.85], [-12.95, 16.18, 21.32], [-14.71, 14.69, 23.2], [3.16, 3.35, 23.65], [-13.13, 12.8, 25.78], [-0.0, 3.26, 6.54], [-1.64, 1.63, 7.36], [-0.0, 3.27, 8.05], [-1.65, 1.64, 9.9], [-0.01, 3.27, 10.66], [-1.64, 1.64, 11.4], [0.0, 3.27, 13.21], [-1.64, 1.64, 13.96], [0.0, 3.27, 14.71], [-1.64, 1.64, 16.53], [0.0, 3.27, 17.28], [-1.64, 1.64, 18.03], [0.0, 3.27, 19.84], [-1.65, 1.63, 20.73], [0.01, 3.25, 21.32], [-1.63, 1.67, 23.26], [0.03, 3.28, 23.61], [-12.63, 16.01, 26.01], [-11.2, 11.45, 38.24], [-10.55, 9.16, 37.7], [-8.91, 10.79, 37.71], [-9.56, 13.09, 36.94], [-10.25, 10.5, 35.57], [-12.14, 12.4, 35.57], [-9.56, 13.09, 34.24], [-8.91, 10.8, 33.44], [-10.54, 9.16, 33.44], [-11.2, 11.45, 32.62], [-8.46, 12.16, 31.17], [-10.41, 14.01, 31.32], [-10.86, 11.59, 29.82], [-10.09, 9.31, 29.34], [-8.61, 11.2, 28.54], [-9.54, 13.34, 27.88], [-10.26, 10.31, 27.18], [-11.98, 12.46, 27.0], [-0.73, 4.25, 38.24], [-0.07, 1.96, 37.7], [1.56, 3.59, 37.71], [-2.36, 2.61, 36.94], [0.22, 3.3, 35.57], [-1.67, 5.19, 35.57], [-2.36, 2.62, 34.24], [1.57, 3.6, 33.44], [-0.07, 1.96, 33.44], [-0.72, 4.25, 32.62], [-1.49, 1.6, 31.24], [-3.39, 3.49, 31.24], [-0.92, 4.1, 29.93], [-0.21, 1.79, 28.96], [1.4, 3.47, 29.16], [-2.58, 2.49, 28.34], [-0.16, 3.32, 27.1], [-2.0, 5.03, 26.86], [-15.79, 12.76, 38.24], [-11.86, 13.74, 37.7], [-13.49, 12.1, 37.71], [-14.15, 14.39, 36.94], [-11.56, 15.09, 35.57], [-0.36, 0.61, 35.57], [-14.14, 14.4, 34.24], [-13.49, 12.11, 33.44], [-11.85, 13.74, 33.44], [-15.78, 12.76, 32.62], [-13.18, 13.48, 31.32], [1.2, 2.18, 31.28], [-15.8, 12.75, 29.99], [-11.76, 13.83, 29.22], [-13.3, 12.1, 29.2], [-14.15, 14.31, 28.71], [-14.53, 11.78, 25.65], [2.48, 3.59, 26.91], [-6.62, 10.14, 38.24], [-5.96, 7.85, 37.7], [-7.6, 6.21, 37.71], [-8.25, 8.5, 36.94], [-5.67, 9.2, 35.57], [-7.56, 11.09, 35.57], [-8.25, 8.51, 34.24], [-7.6, 6.22, 33.44], [-5.96, 7.85, 33.44], [-6.62, 10.14, 32.62], [-7.33, 7.52, 31.35], [-9.09, 9.47, 31.45], [-6.84, 10.14, 29.82], [-6.12, 7.91, 29.22], [-7.77, 6.33, 29.18], [-7.93, 8.37, 27.16], [-5.2, 8.78, 25.8], [-7.67, 11.07, 26.17], [-5.31, 5.56, 38.24], [-1.38, 6.54, 37.7], [-3.02, 4.9, 37.71], [-3.67, 7.19, 36.94], [-4.36, 4.61, 35.57], [-6.25, 6.5, 35.57], [-3.67, 7.2, 34.24], [-3.02, 4.91, 33.44], [-1.38, 6.54, 33.44], [-5.31, 5.56, 32.62], [-2.82, 6.2, 31.28], [-4.64, 8.13, 31.28], [-5.42, 5.57, 29.96], [-1.56, 6.42, 29.15], [-3.23, 4.84, 29.06], [-3.77, 7.29, 28.35], [-4.55, 4.31, 26.86], [-6.07, 6.3, 27.27]], "largest_force_eV_per_A": 0.054}, "notes_on_the_results": {"warnings": ["The joined cell has rearranged, moving an atom of O in CaO₂ by 3.6 Å and an atom of Al in CuAl₂ by 1.4 Å, and another search could end elsewhere.", "The crystals have begun to react or mix, and the values include that. These atoms have lost at least half of their shortest bonds to their own crystal, and are bonded to the other: 12 O of CaO₂ (from O to Al)."]}, "run_times": ["structure search with the learned potential PET-MAD and D3 (252 atoms): 1,602 s on 16 vCPUs (AMD EPYC).", "r²SCAN+rVV10 potentials and edges of a bulk crystal in our DFT code (3 atoms): 4 s on 16 vCPUs (AMD EPYC).", "HSE06 band edges of a bulk crystal in our DFT code (3 atoms): 6 s on 16 vCPUs (AMD EPYC).", "r²SCAN+rVV10 relaxation of a slab in our DFT code, 3 runs (90 to 252 atoms): 165 to 1,853 s each on 16 vCPUs (Intel Xeon).", "r²SCAN+rVV10 single point of a slab in our DFT code (252 atoms): 318 s on 60 vCPUs (AMD EPYC).", "r²SCAN+rVV10 single point of a slab in our DFT code, 2 runs (90 to 162 atoms): 109 to 392 s each on 16 vCPUs (Intel Xeon)."]}